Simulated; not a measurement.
{"subject": "a clean grain boundary", "material": "TiN (rock salt)", "boundary": "Σ99 (557)[1-10] symmetric tilt boundary", "method": "Plane-wave PAW DFT in our DFT code, at 0 K, without vibrations or spin–orbit coupling. The cell is a periodic bicrystal of 116 atoms, with two equivalent boundaries about 13 Å apart. r²SCAN relaxed its atoms (to 0.01 eV/Å, from a shaken start in place of the program's test for saddles) and its third vector, with the other two held at r²SCAN's bulk lattice. The boundary's energy is the bicrystal's excess over the perfect crystal, on the same k-points in the plane. The work of separation is the energy to part one boundary into two faces in 2 times its repeat, so it has no plastic work and no larger reconstruction. The faces are as the cut leaves them, and may keep part of the boundary. They may also be rough, or rebuild within that repeat as they relax. r²SCAN relaxed the faces on a coarser mesh, and their energy is on one as fine as the bicrystal's. Wherever its k-points in the plane aren't the bicrystal's, the work counts from a further single point of the bicrystal on them. The values in PBEsol and RPBE are single points on r²SCAN's structures, scaled evenly to each method's own bulk volume. The bicrystal's mesh has 80 k-points, a Gaussian smearing of 0.15 eV is extrapolated to none, and the smooth cutoff's middle is 510 eV in r²SCAN, 480 eV in PBEsol and 480 eV in RPBE. The search for lower electronic states was on for these energies.", "search": "Potentials only proposed the structures. 1,117 trials, many with annealing, varied the grains' slide and the boundary's number of atoms, in repeats of up to 2 coincidence cells, at the crystal's own composition. Most ran on the learned potential NEP89, and the learned potential PET-MAD ranked the best. The first two searches, which were independent, ended on the same energy. r²SCAN relaxed 5 candidates, and this is the lowest that ended soundly, or the simplest within 0.003 J/m² plus 0.7% of it. The cut is the weaker in r²SCAN of the two weakest that the potential found in 759 trials, in the boundary's own repeat and a larger one. It tried flat and wavy cuts, and others from annealing which side each atom goes to, on a fitted count of broken bonds.", "lab_check": "Our energies of conducting compounds' boundaries have no lab check, as we found no usable measurement.", "our_tests": "These are of samples from all our crystals. Of 62 boundaries searched again, about three times as long and from other seeds, 4 fell by 3 to 5% in energy and no other by over 1%. In 30, grains 1.7 times as thick changed the energy by 1.3% on average (at most 6.5%), and the excess volume by 0.03 Å (10% of its mean). Relaxing 13 again, with no symmetry and the program's own tolerances and test for saddles, left 12 within 0.5%, while one grain of the other transformed. On six, VASP's r²SCAN was within 3% of our DFT code's in the work of separation, and in the energy within 4%, or 0.003 J/m² for a twin of 0.02.", "doubts": ["Its work of separation is an upper bound, as a larger repeat or a further search may find a weaker cut."], "geometry": {"relation": "The upper grain is the lower one turned by 180° about the boundary's normal.", "disorientation_deg": 62.6, "lower_grain's_directions": {"x": "[1-10]", "y": "[7 7 -10]"}, "r²SCAN_lattice_constants_A": [4.232, 4.232, 4.232], "in_series": ["symmetric tilt about [1-10], at 90.6° (the tilt angle, which is 0° on (001))"]}, "boundary_energy_J_m2": {"r²SCAN": 2.397, "PBEsol": 2.44, "RPBE": 2.1}, "work_of_separation_J_m2": {"r²SCAN": 3.52, "PBEsol": 3.7, "RPBE": 2.49}, "agreement": "The methods agree on the sign of the boundary's energy, and span 14% of r²SCAN's value. The methods agree on the sign of the work of separation, and span 34% of r²SCAN's value.", "r²SCAN_plain_faces": {"about": "r²SCAN relaxed the perfect crystal's slab, 14 Å thick or more and in its smallest repeat, at the flat cut on this plane that the potential found weakest. Where the grains' planes differ, it's the mean of their two slabs. They weren't rebuilt, and here lie well above the faces that the boundary's own cut leaves. The work to those faces is the work of that cleaving less the boundary's energy.", "work_of_cleaving_the_perfect_crystal_J_m2": 6.58, "work_of_separation_to_those_faces_J_m2": 4.18}, "r²SCAN_form": {"about": "A bond joins unlike atoms within 2.64 Å, so any between like atoms go uncounted. An atom is disturbed if its nearest shells, of twelve or more atoms, lie, as a root mean square, over a tenth of the shortest bond from their places in either grain. A hole's radius is the distance from its middle to the nearest nucleus. Counts are for one boundary.", "excess_volume_A3_per_A2": 0.33, "repeat_in_coincidence_cells": 1, "repeat's_area_A2": 44.6, "the_boundary's_plane_is": "a mirror", "disturbed_atoms_per_nm2": 42.6, "net_bonds_missing_per_nm2": 9.0, "bonds_cut_in_separation_per_nm2": 31.4, "shortest_distances_A": {"bicrystal": {"N–N": 2.31, "N–Ti": 1.98, "Ti–Ti": 2.52}, "bulk": {"N–N": 2.99, "N–Ti": 2.12, "Ti–Ti": 2.99}}, "roomiest_hole's_radius_A": {"bicrystal": 1.96, "bulk": 1.83}}, "r²SCAN_sites": {"about": "The 12 most disturbed of the boundary's unlike sites, and then the bulk's.", "columns": ["element", "height_over_the_boundary_A", "in_each_repeat", "bonds", "shortest_bond_A", "mean_bond_A", "voronoi_volume_A3", "bader_charge_e"], "rows": [["N", 0.0, 1, 6, 2.12, 2.14, 10.1, -1.73], ["Ti", 0.0, 1, 6, 2.08, 2.09, 9.5, 1.76], ["Ti", 0.0, 1, 4, 2.22, 2.22, 13.2, 1.47], ["N", 0.0, 1, 6, 2.16, 2.31, 12.5, -1.71], ["Ti", 0.0, 1, 6, 2.18, 2.18, 10.4, 1.64], ["Ti", 1.26, 2, 5, 1.99, 2.07, 10.3, 1.6], ["N", 1.15, 2, 5, 1.98, 2.03, 9.6, -1.63], ["N", 1.41, 2, 6, 2.15, 2.19, 10.4, -1.78], ["Ti", 1.32, 2, 6, 2.12, 2.16, 10.0, 1.81], ["N", 1.3, 2, 6, 2.02, 2.12, 9.3, -1.79], ["N", 2.05, 2, 5, 2.02, 2.07, 10.1, -1.78], ["Ti", 1.97, 2, 6, 2.0, 2.15, 9.8, 1.85], ["Ti", "bulk", null, 6, 2.12, 2.12, 9.5, 1.83], ["N", "bulk", null, 6, 2.12, 2.12, 9.5, -1.83]]}, "r²SCAN_other_forms": [{"repeat_in_coincidence_cells": 1, "boundary_energy_J_m2": 2.448, "excess_volume_A3_per_A2": 0.35}, {"repeat_in_coincidence_cells": 1, "boundary_energy_J_m2": 2.52, "excess_volume_A3_per_A2": 0.57}], "r²SCAN_structure": {"about": "The relaxed bicrystal, in Cartesian Å. One boundary lies at z = 12.67, and the other at about 0.", "cell": [[2.993, 0.0, 0.0], [1.496, 14.888, 0.0], [0.0, 0.0, 25.334]], "atoms": ["N 3.74 13.68 0.00", "N 0.75 1.28 0.00", "Ti 0.75 4.97 0.00", "Ti 2.24 7.48 0.00", "Ti 3.74 10.01 0.00", "N 2.24 10.90 1.15", "Ti 2.24 2.19 1.26", "N 3.74 8.38 1.30", "Ti 2.24 14.51 1.32", "N 2.24 5.81 1.41", "Ti 3.74 11.96 1.97", "N 0.75 3.28 2.05", "Ti 2.24 9.38 2.42", "N 2.24 0.64 2.51", "Ti 0.75 6.81 2.57", "N 2.24 13.04 2.94", "Ti 2.24 4.30 3.04", "N 3.74 10.46 3.45", "Ti 0.75 1.71 3.61", "N 2.24 7.85 3.77", "Ti 3.74 14.07 3.96", "N 0.75 5.36 4.12", "Ti 2.24 11.51 4.50", "N 2.24 2.80 4.60", "Ti 3.74 8.93 4.91", "N 0.75 0.21 5.07", "Ti 2.24 6.39 5.22", "N 3.74 12.56 5.52", "Ti 0.75 3.86 5.63", "N 2.24 10.00 5.95", "Ti 2.24 1.30 6.11", "N 0.75 7.44 6.33", "Ti 2.24 13.59 6.56", "N 2.24 4.89 6.71", "Ti 3.74 11.03 7.03", "N 0.75 2.33 7.15", "Ti 2.24 8.49 7.44", "N 3.74 14.68 7.60", "Ti 0.75 5.96 7.76", "N 2.24 12.08 8.06", "Ti 2.24 3.37 8.16", "N 3.74 9.53 8.55", "Ti 0.75 0.81 8.71", "N 2.24 7.04 8.89", "Ti 3.74 13.17 9.05", "N 0.75 4.43 9.21", "Ti 2.24 10.59 9.62", "N 2.24 1.85 9.73", "Ti 3.74 8.08 10.09", "N 2.24 14.25 10.16", "Ti 2.24 5.51 10.25", "N 3.74 11.61 10.61", "Ti 0.75 2.93 10.70", "N 2.24 9.08 11.26", "Ti 2.24 0.38 11.35", "N 0.75 6.50 11.37", "Ti 2.24 12.70 11.41", "N 2.24 3.98 11.51", "N 0.75 1.21 12.67", "N 3.74 13.61 12.67", "Ti 3.74 9.92 12.67", "Ti 2.24 7.41 12.67", "Ti 0.75 4.88 12.67", "N 2.24 3.98 13.82", "Ti 2.24 12.70 13.93", "N 0.75 6.50 13.97", "Ti 2.24 0.38 13.99", "N 2.24 9.08 14.08", "Ti 0.75 2.93 14.64", "N 3.74 11.61 14.72", "Ti 2.24 5.51 15.09", "N 2.24 14.25 15.18", "Ti 3.74 8.08 15.24", "N 2.24 1.85 15.60", "Ti 2.24 10.59 15.71", "N 0.75 4.43 16.12", "Ti 3.74 13.17 16.28", "N 2.24 7.04 16.44", "Ti 0.75 0.81 16.62", "N 3.74 9.53 16.79", "Ti 2.24 3.37 17.17", "N 2.24 12.08 17.27", "Ti 0.75 5.96 17.58", "N 3.74 14.68 17.74", "Ti 2.24 8.49 17.89", "N 0.75 2.33 18.18", "Ti 3.74 11.03 18.30", "N 2.24 4.89 18.62", "Ti 2.24 13.59 18.78", "N 0.75 7.44 19.00", "Ti 2.24 1.30 19.22", "N 2.24 10.00 19.38", "Ti 0.75 3.86 19.70", "N 3.74 12.56 19.82", "Ti 2.24 6.39 20.11", "N 0.75 0.21 20.26", "Ti 3.74 8.93 20.42", "N 2.24 2.80 20.73", "Ti 2.24 11.51 20.83", "N 0.75 5.36 21.21", "Ti 3.74 14.07 21.38", "N 2.24 7.85 21.56", "Ti 0.75 1.71 21.72", "N 3.74 10.46 21.88", "Ti 2.24 4.30 22.29", "N 2.24 13.04 22.40", "Ti 0.75 6.81 22.76", "N 2.24 0.64 22.82", "Ti 2.24 9.38 22.91", "N 0.75 3.28 23.28", "Ti 3.74 11.96 23.36", "N 2.24 5.81 23.93", "Ti 2.24 14.51 24.01", "N 3.74 8.38 24.03", "Ti 2.24 2.19 24.08", "N 2.24 10.90 24.18"]}, "notes_on_the_results": {"doubts": ["In r²SCAN and RPBE the cleaved cell is spin-polarised."]}, "run_times": ["search for the boundary's low forms, on the learned potential NEP89 (in LAMMPS) and the learned potential PET-MAD, 2 runs: 587 to 1,249 s each on 16 vCPUs (Intel Xeon).", "r²SCAN relaxation of the bulk, in our DFT code (2 atoms): 16 s on 16 vCPUs (AMD EPYC).", "r²SCAN relaxation of one form of the boundary, with single points of it and of the perfect crystal, in our DFT code, 4 runs (116 atoms): 540 to 841 s each on 16 vCPUs (AMD EPYC 9755, Intel Xeon).", "r²SCAN relaxation of one form of the boundary, with single points of it and of the perfect crystal, in our DFT code (232 atoms): 1,874 s on 32 vCPUs (AMD EPYC 9755).", "r²SCAN single points of the bicrystal and the perfect crystal, in our DFT code (116 atoms): 1,205 s on 32 vCPUs (AMD EPYC).", "search for the weakest cut, on the learned potential PET-MAD, 2 runs (116 to 232 atoms): 115 to 185 s each on 16 vCPUs (AMD EPYC).", "r²SCAN relaxation and single point of the cleaved cell, in our DFT code, 2 runs (116 atoms): 8,389 to 15,398 s each on 32 vCPUs (Intel Xeon).", "search for the weakest cut, by annealing on broken bonds and then on the learned potential PET-MAD, 2 runs (116 to 232 atoms): 238 to 315 s each on 16 vCPUs (AMD EPYC, Intel Xeon).", "r²SCAN relaxation and single point of the cleaved cell, in our DFT code, 3 runs (66 to 232 atoms): 178 to 388 s each on one H100.", "r²SCAN single point of the bicrystal, on the k-points of its wider cleaved cell, in our DFT code (116 atoms): 86 s on one H100.", "PBEsol relaxation of the bulk, in our DFT code (2 atoms): 14 s on 16 vCPUs (AMD EPYC).", "PBEsol single points of the bicrystal and the perfect crystal, in our DFT code (116 atoms): 43 s on one H100.", "PBEsol single point of the cleaved cell, in our DFT code (232 atoms): 64 s on one H100.", "PBEsol single point of the bicrystal, on the k-points of its wider cleaved cell, in our DFT code (116 atoms): 43 s on one H100.", "RPBE relaxation of the bulk, in our DFT code (2 atoms): 17 s on 16 vCPUs (AMD EPYC).", "RPBE single points of the bicrystal and the perfect crystal, in our DFT code (116 atoms): 48 s on one H100.", "RPBE single point of the cleaved cell, in our DFT code (232 atoms): 85 s on one H100.", "RPBE single point of the bicrystal, on the k-points of its wider cleaved cell, in our DFT code (116 atoms): 43 s on one H100.", "r²SCAN single points of the bicrystal and the perfect crystal, in our DFT code, 2 runs (116 atoms): 93 to 94 s each on one H100.", "search for the perfect crystal's weakest flat cut, on the learned potential PET-MAD (66 atoms): 28 s on 8 vCPUs (AMD EPYC)."]}